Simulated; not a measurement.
{"film": "amorphous In–Zn oxide (In:Zn = 1:5)", "defect": "one F in place of an O", "series": "F atoms in place of O in amorphous In–Zn oxide (In:Zn = 1:5), from site to site", "method": "Plane-wave PAW DFT in our DFT code, at the one k-point (¼, ¼, ¼) and at the film's own fixed lattice. r²SCAN found the structures, with the middle of a smooth cutoff at 330 eV in the searches and then at 540 eV. HSE06, DD-PBE0 and HISS are single points at those structures, at 510 eV. DD-PBE0 has 1/ε∞ = 0.253 of exact exchange, by the film's calculated ε∞, and HISS is a double range-separated hybrid. An even number of electrons was relaxed without spin, and then tested for a lower magnetic state in r²SCAN, but not in the hybrids. \"HSE06, relaxed\" is no single point, but has each structure converged again in HSE06. At each charge DFT relaxed starting structures about the site. Where a first round of those gave a form of the wanted sort, with an even number of electrons, a learned potential proposed more. The lowest form of that sort was taken, which needn't be the lowest in the cell. Where hops were searched, it then settled, step by step, into any lower minimum that it reaches with its charge kept, either over less than 0.2 eV or, if that minimum is no hop away, by a way no higher than its lowest hop. The film wasn't annealed about it. At +1 it's the ion F⁻ at the chosen O's site, or within 2.5 Å of it. At −1, r²SCAN searched for a form that traps two further electrons on metals, of which one lies within 4.2 Å of that site or of the ion. Where there is none, or the level (+1/−1) lies over the conduction edge, it's a shallow donor as far as this search shows, and any such trap is at most metastable. Its starts had the ion at or beside its site, so that form and level are for an ion that has had no time to diffuse away. Parting into a neutral vacancy and a distant ion is often lower, and is estimated apart, where both were calculated. That adds the vacancy's formation energy to that of the added ion that is its cell's lowest in r²SCAN, with no interaction or barrier. Charge 0 wasn't searched, since all three traps of one electron that we tested gave it to the band in a larger cell. A hop moves the defect by over 1.5 Å, or changes which anions are bonded to each other. It keeps its charge all the way, and in r²SCAN has a barrier back of at least 0.15 eV. Ways on which the charge leaves for a band weren't aimed at, and don't count. A move of under 2.5 Å counts only if the ion both loses a metal and gains one. Changing places with an O was hardly searched. A hop may only cross the void that it's in, and leaving that can take several times as much, so the lowest doesn't show how mobile it is. Its hops were aimed at places between the film's atoms. Most leave its own site vacant, though an O may move in. Those by way of a second vacancy, which may be far lower, weren't searched. A hop's barrier is r²SCAN's highest saddle over the start, with no zero-point energy or correction for images. Where it has several, those within 0.1 eV of that one were tested too, and some lower ones, as where its prefactor is large. Its rate adds the waiting time over any of them that lengthens the wait by a quarter or more in some method. An untested one may still be the slowest. A rate is along that one way, and counts no time in any minimum but the start. A hop's end may fall further. A single hop may be undone, so these aren't the activation energies of diffusion. Climbing-image nudged elastic bands (NEBs) ran towards the likeliest neighbouring minima. A saddle was sought at each hump, and any that converged was relaxed down both sides, until saddles, or NEBs with no hump, joined the two ends, or a few rounds had run. The lowest hops found are given, with each sort of end in turn. Rates are from harmonic transition-state theory with quantum modes and no thermal expansion, times Skodje and Truhlar's tunnelling factor for a parabolic barrier. A prefactor is one saddle's rate divided by exp(−barrier/kT), so it includes the zero-point energy, which the barrier leaves out. Every method's rate has r²SCAN's prefactor, in which any other mode within 15 cm⁻¹ of zero counts as 15. The modes are the whole cell's, at the lower cutoff. Structures and charges are r²SCAN's. A way that was still unjoined after a few rounds of NEBs was dropped, unless those put it under every joined hop, in which case more were run. In, Ga and Zn count as bonded to O, F or N within 2.65, 2.35 and 2.5 Å, and to Cl within 0.35 more. Two anions are bonded within 2.1 Å, or 2.3 with Cl. A metal's count of O leaves out an added O₂. Its bond to O is broken or made if it passes that length by 0.15 Å on both sides.", "film's_making": "The film is modelled by 6 cubic, periodic and stoichiometric cells of 150 atoms, with no surface and no hydrogen of their own. A learned potential cooled each from a melt, at 30 K/ps from 1,900 to 700 K, at no pressure. Most compositions were cooled more slowly, but those like this one then tend to crystallise. 2 more of this film's cells were dropped for beginning to crystallise. r²SCAN relaxed the cells to zero pressure, though a cube keeps a shear stress of about 1 GPa, and aged them: it put a vacancy (neutral, and +2) or a proton at each O, or a hydride beside each metal atom, relaxed, undid that and relaxed again, and kept any form that was over 0.04 eV lower with no O–O or metal–metal bond. A wider search can still find lower ones. A sputtered or ALD film isn't made so, and its structure may differ.", "known_errors": "At 14 sites of seven such defects in two compositions, r²SCAN's search was repeated with about twice the starts and paths. Two, of F and Cl in an O's place, found lower starts and hadn't ended. Of the others' 14 lowest barriers, eight stayed within 0.05 eV, and six fell, by 3 to 23%, so a lower hop is often missed. Converged again in cells four times as large, in r²SCAN at the lower cutoff, 13 barriers moved by 0.06 eV (root mean square; 4% of their mean), and one of them by about 20%. Another, which moves 26 atoms, didn't converge there. At the same structures, 94 r²SCAN barriers, none of them O₂'s, differed in VASP by 0.05 eV (root mean square; 4% of their mean), and the oxide ion's by 9%. Against the RPA at the same structures, 131 barriers of F, Cl, N₂ and the oxide ion differed by 8% in r²SCAN, 4% in HSE06, 5% in DD-PBE0 and 14% in HISS (root mean squares, over their mean of 1.3 eV). These defects' prefactors weren't tested, and nor was the harmonic approximation.", "lab_check": "We know of no measured barrier or rate that is surely this defect's, so these values are unchecked.", "cell": {"atoms": "In12 Zn60 O78", "side_Å": 12.31, "film's_density_g/cm³": 5.92}, "site": "cell 1, site 141 (In2Zn), an O that was chosen at random, apart from its cell's others, though its defect then led to a lower form of the cell", "charges": [{"charge": "+1", "start": {"it_is": "a fluoride ion", "its_anions": [{"atom": "F", "its_metals_(and_how_many_O_each_has)": "Zn at 2.13 Å (4 O), In at 2.36 Å (5 O), In at 2.39 Å (5 O)", "Bader_charge_e": -0.82}]}, "search": "18 relaxations at neighbouring places, 10 NEBs and 11 saddles, some of which may be the same", "hops": [{"hop": "F moves to another place", "its_move_Å": 2.11, "its_metals": {"kept": "In", "lost": "InZn", "gained": "InZn"}, "from_its_site_at_the_start_and_the_end_Å": [0.2, 2.3], "an_O_ends_within_1_Å_of_where_it_was": false, "saddles_on_the_way": 1, "film's_change": {"furthest_move": "F by 2.11 Å", "move_over_0.5_Å": "1 F, 2 O, 1 Zn and 1 In", "bonds_broken": "1 In–O and 2 Zn–O", "bonds_made": "3 Zn–O"}, "saddle": {"its_unstable_mode_moves_most": "O", "its_anions": [{"atom": "F", "its_metals_(and_how_many_O_each_has)": "In at 2.18 Å (3 O), In at 2.28 Å (5 O)", "Bader_charge_e": -0.8}], "moving_O's_metals": "Zn at 1.89 Å (4 O), Zn at 1.91 Å (4 O), In at 2.11 Å (5 O)", "atoms_within_3.5_Å_of_the_moving_O_xyz": "O 0.00 0.00 0.00; Zn 1.65 -0.62 0.68; Zn -0.72 -0.36 -1.74; In -1.80 0.78 0.77; Zn 1.22 2.02 -1.34; O -2.19 0.97 -1.30; F -2.46 -1.38 0.43; O 2.28 -1.44 -0.97; O 0.88 -1.98 1.97; In -0.79 -2.71 0.87; O 0.65 0.61 -2.84; O -1.58 -0.19 2.67; O -0.84 2.61 1.69", "imaginary_wavenumber_cm⁻¹": 154}, "end": {"it_is": "a fluoride ion", "its_anions": [{"atom": "F", "its_metals_(and_how_many_O_each_has)": "In at 2.11 Å (4 O), Zn at 2.19 Å (4 O), In at 2.35 Å (5 O)", "Bader_charge_e": -0.79}]}, "end_over_the_start_eV": {"r²SCAN": 0.4, "HSE06": 0.36, "DD-PBE0": 0.36, "HISS": 0.24, "HSE06, relaxed": 0.36}, "barrier_eV": {"r²SCAN": 1.04, "HSE06": 1.08, "DD-PBE0": 1.08, "HISS": 1.11, "HSE06, relaxed": 1.07}, "barrier's_range_across_methods": {"eV": 0.07, "percent_of_their_mean": 7}, "zero-point_change_eV": 0.02, "rates": {"100 °C": {"prefactor_THz": 0.92, "log10_of_the_rate_per_second": {"r²SCAN": -2.1, "HSE06": -2.6, "DD-PBE0": -2.6, "HISS": -3.0, "HSE06, relaxed": -2.6}, "range_in_decades": 1.0}, "250 °C": {"prefactor_THz": 0.99, "log10_of_the_rate_per_second": {"r²SCAN": 2.0, "HSE06": 1.6, "DD-PBE0": 1.6, "HISS": 1.3, "HSE06, relaxed": 1.6}, "range_in_decades": 0.7}, "400 °C": {"prefactor_THz": 1.0, "log10_of_the_rate_per_second": {"r²SCAN": 4.2, "HSE06": 3.9, "DD-PBE0": 3.9, "HISS": 3.7, "HSE06, relaxed": 4.0}, "range_in_decades": 0.5}}}], "barriers_of_the_other_hops_that_were_found,_in_r²SCAN_at_the_lower_cutoff_eV": [1.22, 1.67, 2.02, 2.97]}], "note_on_the_runs": "A run of rough relaxations has up to four, with the time of all and the steps of the longest.", "run_times": ["rough r²SCAN relaxations of a search, in our DFT code, 5 runs (150 atoms): 247 to 1,262 s each on 4 vCPUs (AMD EPYC, AMD EPYC 9755).", "rough r²SCAN bands, with their saddles and descents, in our DFT code, 10 runs (150 atoms): 178 to 2,333 s each on 4 vCPUs (AMD EPYC, AMD EPYC 9755, Intel Xeon).", "r²SCAN saddle search and single point, in our DFT code (150 atoms): 458 s on 8 vCPUs (Intel Xeon).", "single points in HSE06, DD-PBE0, HISS, with the search for lower states, in our DFT code, 2 runs (150 atoms): 35 to 47 s each on one H100.", "HSE06 saddle search and single point, in our DFT code (150 atoms): 31 s on one H100.", "r²SCAN relaxation and single point, in our DFT code (150 atoms): 252 s on 8 vCPUs (AMD EPYC 9755).", "HSE06 relaxation and single point, in our DFT code (150 atoms): 20 s on one H100.", "the whole cell's rough r²SCAN force constants, by finite differences, in our DFT code, 2 runs (150 atoms): 144 to 145 s each on one H100."]}